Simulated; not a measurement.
{"series": "Thermal ALD on Co(0001) from Co(tmeda)Cl2", "what_changes": "the co-reactant", "about": "These values are gathered from the members' own records, and the series may have further members that aren't given here. A pair of members is compared in the methods that have both. The methods disagree on it if two put it in opposite orders, each by more than any stated margin, and it's otherwise too close to tell if one is within that margin. Signs are counted likewise. A percentage is null where the mean size is within the margin. Agreement between methods doesn't show that they're right.", "quantities": [{"quantity": "the lowest temperature at which the film grows, limited or not, in K", "methods_and_checks": ["Our own mean-field simulations of thermal ALD on one face of the film, every 25 °C from 50 to 650 °C, with rate constants from plane-wave DFT: rev-vdW-DF2's structures and vibrations, and each functional's single points. The model has only the film's own surface and buries free carbon only where a quantity says so, so it can miss the decomposition that ends a real window. It assumes that by-products never return, so that an uphill cycle can run, that a dose of Si or B limits itself, and that just one layer of a compound film can react in a cycle, and mixes freely. It also assumes that H and a co-reactant's own species don't crowd the precursor's, though in DFT's layers they do. Many windows rest on that, so a note gives rev-vdW-DF2's value with shared crowding where it differs. Each cycle has its own list of steps, whose choice can change a carbon-bearing precursor's growth hundreds of times, and decide whether there is any. A full layer can jam, since a step's products need their whole size in it, which can give a false lack of growth. Growth counts as the film's where it's near its composition, the precursor doesn't go on depositing with its residues, and no one foreign solid stays favoured, with over one atom a nm² of its foreign elements on the face, through all the doses (in unlimited growth, the precursor's) of the last cycle, or of most of the last ones where they swing. One usually is after some dose, so a real film may be impure. Growth doesn't count as self-limited where a longer dose of the precursor, or of a co-reactant with Al or Zn, was found to raise the deposit steeply, to several layers. All four functionals put every checked deposition from a halide, a carbonyl or RuO4 too far uphill, by about half of its enthalpy's mean size, so a lack of growth, or etching, may be false even where they agree. This model missed our pass mark against published processes (70% of each outcome right, and temperatures within 50 K, better than guessing their median and 75% in order). So did an earlier version, whose cases guided its changes. It ran at its own doses, on flat faces, and is fitted to no case, but wasn't built blind to any. Growth counted, self-limited or not, at any temperature that the paper tried, unless one foreign solid stayed favoured. The figures are rev-vdW-DF2's. Its new cases are too few for a pass. Of 6 processes that grew the metal, it grew it in 3, but all of those are just old cases with one more dose. In 6 that grew an oxide or a nitride, it grew no metal, but nothing else either. For 7 precursors, its temperatures of decomposition were a mean 219 K from the published ones (42% of the absolute temperature; +162 K with its sign), or 120 K (23%; +40 K) if their carbon can become graphite, against 85 K for guessing their median. Many of the published ones are only upper bounds, and one is disputed. On the old cases, which are no test of the changes, it grew the metal in 19 of the 24 that did (RPBE in 4, and rev-vdW-DF2 in 2 if every adsorbate crowds every other), and wrongly in 3 of the 11 that didn't. It was off by 78 K (16%; +58 K) in 18 lowest reported temperatures of growth, against 47 K for guessing, and by 267 K (50%; +255 K) in 8 of decomposition, or 126 K (24%; +37 K) with graphite, against 86 K. Temperatures outside 50 to 650 °C count as those ends, and without graphite 9 of the 15 precursors didn't decompose below 650 °C. Most of the processes that grew the metal burn the ligands of Ru, Rh or Ir, and none confirms the model's growth from a chloride, or of a silicide or an aluminide. The model also missed our pass mark on published processes for Co, Cu, Ni, Pt, W and four nitrides, with no silicide or aluminide among them. They were listed beforehand, but the model was then changed after runs on closely related cycles, and a few weren't calculated. In rev-vdW-DF2 it grew the metal in 13 of 15 that did (7 if every adsorbate crowds every other, and 4 in RPBE), though two of those were only a Cu precursor's own decomposition. The count stayed at 13 until more of nitrogen's steps were added, which made it 14, but that came after these results had been seen, so the gain is no test. It grew the metal in just 2 of 12 more that had been set aside as poorer tests. It grew a conducting nitride in 2 of 10 that did, and only from 450 °C. Of 28 that gave an oxide, another nitride or nothing, it wrongly grew the conductor in 11 (4 with that crowding), and nothing in 14. With O₂ or O₃ as the only co-reactant, all 12 processes of Co, Cu, Ni and W really gave oxides, but it gave the metal in 7. It was off by a mean 122 K (23% of the absolute temperature; +89 K with its sign) in 11 lowest reported temperatures of growth, most of all on the nitrides, against 79 K for guessing their median. In 11 temperatures of decomposition, many only bounds and none on Cu or Ni, it was off by 264 K (51%; +264 K), or 135 K (26%; +84 K) with graphite, against 66 K. Those figures count as 650 °C the 2 that didn't grow below that, and the 7 that didn't decompose (1 with graphite)."], "members": [{"member": "(CH3)2NNH2", "note": "None up to 923 K in rev-vdW-DF2, r²SCAN+rVV10, optB88-vdW and RPBE. The cycles already deposit from 848 K in optB88-vdW (solid C), and only the favouring of that solid keeps this from counting. How much of it would form wasn't calculated. The precursor's carbon has no sink in the model's main runs, so any that stays shuts the face, and limits the growth by assumption. A lack of deposition by the precursor alone, or a window's upper end, is therefore no sign that it's stable. In the other limit, if its carbon can also become graphite with no barrier, which may be too easy, the precursor alone still stops up to 650 °C in rev-vdW-DF2. Other residues, or fragments that don't reach bare C, can still shut the face, so that is no sign of stability either. Near or below the simulated amounts of C*, DFT's layers rebuild the face or react, so their saturation is unsure, and a real face may go on reacting."}, {"member": "(CH3)3CNH2", "note": "None up to 923 K in rev-vdW-DF2, r²SCAN+rVV10, optB88-vdW and RPBE. The precursor's carbon has no sink in the model's main runs, so any that stays shuts the face, and limits the growth by assumption. A lack of deposition by the precursor alone, or a window's upper end, is therefore no sign that it's stable. In the other limit, if its carbon can also become graphite with no barrier, which may be too easy, the precursor alone still stops up to 650 °C in rev-vdW-DF2. Other residues, or fragments that don't reach bare C, can still shut the face, so that is no sign of stability either. Near or below the simulated amounts of C*, DFT's layers rebuild the face or react, so their saturation is unsure, and a real face may go on reacting."}, {"member": "Al(CH3)3", "note": "None up to 923 K in rev-vdW-DF2, r²SCAN+rVV10, optB88-vdW and RPBE. The precursor's carbon has no sink in the model's main runs, so any that stays shuts the face, and limits the growth by assumption. A lack of deposition by the precursor alone, or a window's upper end, is therefore no sign that it's stable. In the other limit, if its carbon can also become graphite with no barrier, which may be too easy, the precursor alone still stops up to 650 °C in rev-vdW-DF2. Other residues, or fragments that don't reach bare C, can still shut the face, so that is no sign of stability either. Near or below the simulated amounts of C*, DFT's layers rebuild the face or react, so their saturation is unsure, and a real face may go on reacting."}, {"member": "AlH3(N(CH3)3)", "note": "None up to 923 K in rev-vdW-DF2, r²SCAN+rVV10, optB88-vdW and RPBE. The precursor's carbon has no sink in the model's main runs, so any that stays shuts the face, and limits the growth by assumption. A lack of deposition by the precursor alone, or a window's upper end, is therefore no sign that it's stable. In the other limit, if its carbon can also become graphite with no barrier, which may be too easy, the precursor alone still stops up to 650 °C in rev-vdW-DF2. Other residues, or fragments that don't reach bare C, can still shut the face, so that is no sign of stability either. No calculated solid limits how fast AlHCl2 can leave, so that volatility is assumed. That rate is an upper bound, and the pressure can be several powers of ten off, so any etching, onset or end of growth there is unsure. Near or below the simulated amounts of C*, DFT's layers rebuild the face or react, so their saturation is unsure, and a real face may go on reacting."}, {"member": "B2H6", "note": "None up to 923 K in rev-vdW-DF2, r²SCAN+rVV10, optB88-vdW and RPBE. The cycles already deposit from 448 K in rev-vdW-DF2 (solid C), 548 K in r²SCAN+rVV10 (solid B), 448 K in optB88-vdW (solid BN) and 548 K in RPBE (solid B), and only the favouring of that solid keeps this from counting. How much of it would form wasn't calculated. The precursor's carbon has no sink in the model's main runs, so any that stays shuts the face, and limits the growth by assumption. A lack of deposition by the precursor alone, or a window's upper end, is therefore no sign that it's stable. In the other limit, if its carbon can also become graphite with no barrier, which may be too easy, the precursor alone still stops up to 650 °C in rev-vdW-DF2. Other residues, or fragments that don't reach bare C, can still shut the face, so that is no sign of stability either. Near or below the simulated amounts of B* and C*, DFT's layers rebuild the face or react, so their saturation is unsure, and a real face may go on reacting."}, {"member": "CH3CH(CH3)OH", "note": "None up to 923 K in rev-vdW-DF2, r²SCAN+rVV10, optB88-vdW and RPBE. With no Hubbard U, rev-vdW-DF2 forms CoO from its elements with a static energy of -1.58 eV, 32% less in size than r²SCAN+rVV10's -2.33, so it may miss an oxide. The precursor's carbon has no sink in the model's main runs, so any that stays shuts the face, and limits the growth by assumption. A lack of deposition by the precursor alone, or a window's upper end, is therefore no sign that it's stable. In the other limit, if its carbon can also become graphite with no barrier, which may be too easy, the precursor alone still stops up to 650 °C in rev-vdW-DF2. Other residues, or fragments that don't reach bare C, can still shut the face, so that is no sign of stability either."}, {"member": "CH3CH2I and then H2", "note": "None up to 923 K in r²SCAN+rVV10 and RPBE. With shared crowding, 673 K. At 375 °C rev-vdW-DF2 favours solid C after CH3CH2I, by 0.77 eV an atom. The model keeps such atoms on top, for another dose to remove, so a real film may be less pure, or that solid. The precursor's carbon has no sink in the model's main runs, so any that stays shuts the face, and limits the growth by assumption. A lack of deposition by the precursor alone, or a window's upper end, is therefore no sign that it's stable. In the other limit, if its carbon can also become graphite with no barrier, which may be too easy, the precursor alone still stops up to 650 °C in rev-vdW-DF2. Other residues, or fragments that don't reach bare C, can still shut the face, so that is no sign of stability either. Up to 400 °C the film is etched as CoI2 in only some functionals (375 to 400 °C in r²SCAN+rVV10; 375 to 400 °C in RPBE), so that may be their error.", "rev-vdW-DF2": 598.0, "optB88-vdW": 598.0}, {"member": "CH3CH2OH", "note": "None up to 923 K in rev-vdW-DF2, optB88-vdW and RPBE. With no Hubbard U, rev-vdW-DF2 forms CoO from its elements with a static energy of -1.58 eV, 32% less in size than r²SCAN+rVV10's -2.33, so it may miss an oxide. The precursor's carbon has no sink in the model's main runs, so any that stays shuts the face, and limits the growth by assumption. A lack of deposition by the precursor alone, or a window's upper end, is therefore no sign that it's stable. In the other limit, if its carbon can also become graphite with no barrier, which may be too easy, the precursor alone still stops up to 650 °C in rev-vdW-DF2. Other residues, or fragments that don't reach bare C, can still shut the face, so that is no sign of stability either.", "r²SCAN+rVV10": 823.0}, {"member": "CH3OH", "note": "None up to 923 K in rev-vdW-DF2, r²SCAN+rVV10, optB88-vdW and RPBE. The cycles already deposit from 848 K in rev-vdW-DF2 (solid C), 923 K in r²SCAN+rVV10 (solid C) and 848 K in optB88-vdW (solid C), and only the favouring of that solid keeps this from counting. How much of it would form wasn't calculated. With no Hubbard U, rev-vdW-DF2 forms CoO from its elements with a static energy of -1.58 eV, 32% less in size than r²SCAN+rVV10's -2.33, so it may miss an oxide. The precursor's carbon has no sink in the model's main runs, so any that stays shuts the face, and limits the growth by assumption. A lack of deposition by the precursor alone, or a window's upper end, is therefore no sign that it's stable. In the other limit, if its carbon can also become graphite with no barrier, which may be too easy, the precursor alone still stops up to 650 °C in rev-vdW-DF2. Other residues, or fragments that don't reach bare C, can still shut the face, so that is no sign of stability either."}, {"member": "H2", "note": "With shared crowding, 648 K. The precursor's carbon has no sink in the model's main runs, so any that stays shuts the face, and limits the growth by assumption. A lack of deposition by the precursor alone, or a window's upper end, is therefore no sign that it's stable. In the other limit, if its carbon can also become graphite with no barrier, which may be too easy, the precursor alone still stops up to 650 °C in rev-vdW-DF2. Other residues, or fragments that don't reach bare C, can still shut the face, so that is no sign of stability either.", "rev-vdW-DF2": 598.0, "r²SCAN+rVV10": 673.0, "optB88-vdW": 598.0, "RPBE": 673.0}, {"member": "H2O", "note": "None up to 923 K in rev-vdW-DF2, r²SCAN+rVV10, optB88-vdW and RPBE. With no Hubbard U, rev-vdW-DF2 forms CoO from its elements with a static energy of -1.58 eV, 32% less in size than r²SCAN+rVV10's -2.33, so it may miss an oxide. The precursor's carbon has no sink in the model's main runs, so any that stays shuts the face, and limits the growth by assumption. A lack of deposition by the precursor alone, or a window's upper end, is therefore no sign that it's stable. In the other limit, if its carbon can also become graphite with no barrier, which may be too easy, the precursor alone still stops up to 650 °C in rev-vdW-DF2. Other residues, or fragments that don't reach bare C, can still shut the face, so that is no sign of stability either."}, {"member": "H2O2", "note": "None up to 923 K in rev-vdW-DF2, r²SCAN+rVV10, optB88-vdW and RPBE. With no Hubbard U, rev-vdW-DF2 forms CoO from its elements with a static energy of -1.58 eV, 32% less in size than r²SCAN+rVV10's -2.33, so it may miss an oxide. The precursor's carbon has no sink in the model's main runs, so any that stays shuts the face, and limits the growth by assumption. A lack of deposition by the precursor alone, or a window's upper end, is therefore no sign that it's stable. In the other limit, if its carbon can also become graphite with no barrier, which may be too easy, the precursor alone still stops up to 650 °C in rev-vdW-DF2. Other residues, or fragments that don't reach bare C, can still shut the face, so that is no sign of stability either."}, {"member": "HCHO", "note": "None up to 923 K in rev-vdW-DF2, r²SCAN+rVV10, optB88-vdW and RPBE. How much of it would form wasn't calculated. With no Hubbard U, rev-vdW-DF2 forms CoO from its elements with a static energy of -1.58 eV, 32% less in size than r²SCAN+rVV10's -2.33, so it may miss an oxide. The precursor's carbon has no sink in the model's main runs, so any that stays shuts the face, and limits the growth by assumption. A lack of deposition by the precursor alone, or a window's upper end, is therefore no sign that it's stable. In the other limit, if its carbon can also become graphite with no barrier, which may be too easy, the precursor alone still stops up to 650 °C in rev-vdW-DF2. Other residues, or fragments that don't reach bare C, can still shut the face, so that is no sign of stability either. Near or below the simulated amounts of C*, DFT's layers rebuild the face or react, so their saturation is unsure, and a real face may go on reacting."}, {"member": "HCOOH", "note": "None up to 923 K in r²SCAN+rVV10 and RPBE. The cycles already deposit from 673 K in r²SCAN+rVV10 (solid Co3O4), and only the favouring of that solid keeps this from counting. How much of it would form wasn't calculated. With no Hubbard U, rev-vdW-DF2 forms CoO from its elements with a static energy of -1.58 eV, 32% less in size than r²SCAN+rVV10's -2.33, so it may miss an oxide. The precursor's carbon has no sink in the model's main runs, so any that stays shuts the face, and limits the growth by assumption. A lack of deposition by the precursor alone, or a window's upper end, is therefore no sign that it's stable. In the other limit, if its carbon can also become graphite with no barrier, which may be too easy, the precursor alone still stops up to 650 °C in rev-vdW-DF2. Other residues, or fragments that don't reach bare C, can still shut the face, so that is no sign of stability either."}, {"member": "HI and then H2", "note": "None up to 923 K in RPBE. With shared crowding, 748 K. How much of it would form wasn't calculated. The precursor's carbon has no sink in the model's main runs, so any that stays shuts the face, and limits the growth by assumption. A lack of deposition by the precursor alone, or a window's upper end, is therefore no sign that it's stable. In the other limit, if its carbon can also become graphite with no barrier, which may be too easy, the precursor alone still stops up to 650 °C in rev-vdW-DF2. Other residues, or fragments that don't reach bare C, can still shut the face, so that is no sign of stability either.", "rev-vdW-DF2": 448.0, "r²SCAN+rVV10": 498.0}, {"member": "N2O", "note": "None up to 923 K in rev-vdW-DF2, r²SCAN+rVV10, optB88-vdW and RPBE. With no Hubbard U, rev-vdW-DF2 forms CoO from its elements with a static energy of -1.58 eV, 32% less in size than r²SCAN+rVV10's -2.33, so it may miss an oxide. The precursor's carbon has no sink in the model's main runs, so any that stays shuts the face, and limits the growth by assumption. A lack of deposition by the precursor alone, or a window's upper end, is therefore no sign that it's stable. In the other limit, if its carbon can also become graphite with no barrier, which may be too easy, the precursor alone still stops up to 650 °C in rev-vdW-DF2. Other residues, or fragments that don't reach bare C, can still shut the face, so that is no sign of stability either."}, {"member": "NH3", "note": "None up to 923 K in RPBE. With shared crowding, 873 K. The precursor's carbon has no sink in the model's main runs, so any that stays shuts the face, and limits the growth by assumption. A lack of deposition by the precursor alone, or a window's upper end, is therefore no sign that it's stable. In the other limit, if its carbon can also become graphite with no barrier, which may be too easy, the precursor alone still stops up to 650 °C in rev-vdW-DF2. Other residues, or fragments that don't reach bare C, can still shut the face, so that is no sign of stability either.", "rev-vdW-DF2": 773.0, "r²SCAN+rVV10": 773.0, "optB88-vdW": 773.0}, {"member": "NH3 and then H2", "note": "With shared crowding, 648 K. The precursor's carbon has no sink in the model's main runs, so any that stays shuts the face, and limits the growth by assumption. A lack of deposition by the precursor alone, or a window's upper end, is therefore no sign that it's stable. In the other limit, if its carbon can also become graphite with no barrier, which may be too easy, the precursor alone still stops up to 650 °C in rev-vdW-DF2. Other residues, or fragments that don't reach bare C, can still shut the face, so that is no sign of stability either.", "rev-vdW-DF2": 598.0, "r²SCAN+rVV10": 673.0, "optB88-vdW": 598.0, "RPBE": 673.0}, {"member": "O2", "note": "None up to 923 K in rev-vdW-DF2, r²SCAN+rVV10, optB88-vdW and RPBE. With no Hubbard U, rev-vdW-DF2 forms CoO from its elements with a static energy of -1.58 eV, 32% less in size than r²SCAN+rVV10's -2.33, so it may miss an oxide. The precursor's carbon has no sink in the model's main runs, so any that stays shuts the face, and limits the growth by assumption. A lack of deposition by the precursor alone, or a window's upper end, is therefore no sign that it's stable. In the other limit, if its carbon can also become graphite with no barrier, which may be too easy, the precursor alone still stops up to 650 °C in rev-vdW-DF2. Other residues, or fragments that don't reach bare C, can still shut the face, so that is no sign of stability either. CoO leaves as fast as its vapour pressure in the model allows at 650 °C in RPBE. That rate is an upper bound, and the pressure can be several powers of ten off, so any etching, onset or end of growth there is unsure."}, {"member": "O2 and then CH3OH", "note": "None up to 923 K in rev-vdW-DF2, r²SCAN+rVV10, optB88-vdW and RPBE. The cycles already deposit from 873 K in r²SCAN+rVV10 (solid CoO), and only the favouring of that solid keeps this from counting. How much of it would form wasn't calculated. With no Hubbard U, rev-vdW-DF2 forms CoO from its elements with a static energy of -1.58 eV, 32% less in size than r²SCAN+rVV10's -2.33, so it may miss an oxide. The precursor's carbon has no sink in the model's main runs, so any that stays shuts the face, and limits the growth by assumption. A lack of deposition by the precursor alone, or a window's upper end, is therefore no sign that it's stable. In the other limit, if its carbon can also become graphite with no barrier, which may be too easy, the precursor alone still stops up to 650 °C in rev-vdW-DF2. Other residues, or fragments that don't reach bare C, can still shut the face, so that is no sign of stability either. CoO leaves as fast as its vapour pressure in the model allows at 650 °C in RPBE. That rate is an upper bound, and the pressure can be several powers of ten off, so any etching, onset or end of growth there is unsure."}, {"member": "O2 and then H2", "note": "With shared crowding, 548 K. How much of it would form wasn't calculated. At 325 °C rev-vdW-DF2 favours solid Co3O4 after O2, by 0.71 eV an atom. The model keeps such atoms on top, for another dose to remove, so a real film may be less pure, or that solid. With no Hubbard U, rev-vdW-DF2 forms CoO from its elements with a static energy of -1.58 eV, 32% less in size than r²SCAN+rVV10's -2.33, so it may miss an oxide. The precursor's carbon has no sink in the model's main runs, so any that stays shuts the face, and limits the growth by assumption. A lack of deposition by the precursor alone, or a window's upper end, is therefore no sign that it's stable. In the other limit, if its carbon can also become graphite with no barrier, which may be too easy, the precursor alone still stops up to 650 °C in rev-vdW-DF2. Other residues, or fragments that don't reach bare C, can still shut the face, so that is no sign of stability either. CoO leaves as fast as its vapour pressure in the model allows at 650 °C in RPBE. That rate is an upper bound, and the pressure can be several powers of ten off, so any etching, onset or end of growth there is unsure.", "rev-vdW-DF2": 498.0, "optB88-vdW": 498.0, "RPBE": 548.0}, {"member": "O2 and then NH3", "note": "None up to 923 K in RPBE. With shared crowding, 823 K. The cycles already deposit from 598 K in r²SCAN+rVV10 (solid C), and only the favouring of that solid keeps this from counting. How much of it would form wasn't calculated. At 400 °C rev-vdW-DF2 favours solid Co3O4 after O2, by 0.66 eV an atom. The model keeps such atoms on top, for another dose to remove, so a real film may be less pure, or that solid. With no Hubbard U, rev-vdW-DF2 forms CoO from its elements with a static energy of -1.58 eV, 32% less in size than r²SCAN+rVV10's -2.33, so it may miss an oxide. The precursor's carbon has no sink in the model's main runs, so any that stays shuts the face, and limits the growth by assumption. A lack of deposition by the precursor alone, or a window's upper end, is therefore no sign that it's stable. In the other limit, if its carbon can also become graphite with no barrier, which may be too easy, the precursor alone still stops up to 650 °C in rev-vdW-DF2. Other residues, or fragments that don't reach bare C, can still shut the face, so that is no sign of stability either. CoO leaves as fast as its vapour pressure in the model allows at 650 °C in RPBE. That rate is an upper bound, and the pressure can be several powers of ten off, so any etching, onset or end of growth there is unsure.", "rev-vdW-DF2": 673.0}, {"member": "O3", "note": "None up to 923 K in rev-vdW-DF2, r²SCAN+rVV10, optB88-vdW and RPBE. With no Hubbard U, rev-vdW-DF2 forms CoO from its elements with a static energy of -1.58 eV, 32% less in size than r²SCAN+rVV10's -2.33, so it may miss an oxide. The precursor's carbon has no sink in the model's main runs, so any that stays shuts the face, and limits the growth by assumption. A lack of deposition by the precursor alone, or a window's upper end, is therefore no sign that it's stable. In the other limit, if its carbon can also become graphite with no barrier, which may be too easy, the precursor alone still stops up to 650 °C in rev-vdW-DF2. Other residues, or fragments that don't reach bare C, can still shut the face, so that is no sign of stability either. CoO leaves as fast as its vapour pressure in the model allows at 650 °C in RPBE. That rate is an upper bound, and the pressure can be several powers of ten off, so any etching, onset or end of growth there is unsure."}, {"member": "O3 and then H2", "note": "With shared crowding, 548 K. How much of it would form wasn't calculated. At 325 °C rev-vdW-DF2 favours solid Co3O4 after O3, by 0.82 eV an atom. The model keeps such atoms on top, for another dose to remove, so a real film may be less pure, or that solid. With no Hubbard U, rev-vdW-DF2 forms CoO from its elements with a static energy of -1.58 eV, 32% less in size than r²SCAN+rVV10's -2.33, so it may miss an oxide. The precursor's carbon has no sink in the model's main runs, so any that stays shuts the face, and limits the growth by assumption. A lack of deposition by the precursor alone, or a window's upper end, is therefore no sign that it's stable. In the other limit, if its carbon can also become graphite with no barrier, which may be too easy, the precursor alone still stops up to 650 °C in rev-vdW-DF2. Other residues, or fragments that don't reach bare C, can still shut the face, so that is no sign of stability either. CoO leaves as fast as its vapour pressure in the model allows at 650 °C in RPBE. That rate is an upper bound, and the pressure can be several powers of ten off, so any etching, onset or end of growth there is unsure.", "rev-vdW-DF2": 498.0, "optB88-vdW": 498.0, "RPBE": 548.0}, {"member": "Si2H6", "note": "None up to 923 K in rev-vdW-DF2, r²SCAN+rVV10, optB88-vdW and RPBE. How much of it would form wasn't calculated. The precursor's carbon has no sink in the model's main runs, so any that stays shuts the face, and limits the growth by assumption. A lack of deposition by the precursor alone, or a window's upper end, is therefore no sign that it's stable. In the other limit, if its carbon can also become graphite with no barrier, which may be too easy, the precursor alone still stops up to 650 °C in rev-vdW-DF2. Other residues, or fragments that don't reach bare C, can still shut the face, so that is no sign of stability either. Near or below the simulated amounts of C*, DFT's layers rebuild the face or react, so their saturation is unsure, and a real face may go on reacting."}, {"member": "SiH(CH3)3", "note": "None up to 923 K in rev-vdW-DF2, r²SCAN+rVV10, optB88-vdW and RPBE. The cycles already deposit from 723 K in RPBE (solid C), and only the favouring of that solid keeps this from counting. How much of it would form wasn't calculated. The precursor's carbon has no sink in the model's main runs, so any that stays shuts the face, and limits the growth by assumption. A lack of deposition by the precursor alone, or a window's upper end, is therefore no sign that it's stable. In the other limit, if its carbon can also become graphite with no barrier, which may be too easy, the precursor alone still stops up to 650 °C in rev-vdW-DF2. Other residues, or fragments that don't reach bare C, can still shut the face, so that is no sign of stability either. Near or below the simulated amounts of C*, DFT's layers rebuild the face or react, so their saturation is unsure, and a real face may go on reacting."}, {"member": "SiH4", "note": "None up to 923 K in rev-vdW-DF2, r²SCAN+rVV10, optB88-vdW and RPBE. How much of it would form wasn't calculated. The precursor's carbon has no sink in the model's main runs, so any that stays shuts the face, and limits the growth by assumption. A lack of deposition by the precursor alone, or a window's upper end, is therefore no sign that it's stable. In the other limit, if its carbon can also become graphite with no barrier, which may be too easy, the precursor alone still stops up to 650 °C in rev-vdW-DF2. Other residues, or fragments that don't reach bare C, can still shut the face, so that is no sign of stability either. Such swings need the model's uniform layer, and may not be real. Near or below the simulated amounts of C*, DFT's layers rebuild the face or react, so their saturation is unsure, and a real face may go on reacting."}, {"member": "Zn(C2H5)2", "note": "None up to 923 K in rev-vdW-DF2, r²SCAN+rVV10, optB88-vdW and RPBE. The cycles already deposit from 498 K in optB88-vdW (solid C), and only the favouring of that solid keeps this from counting. How much of it would form wasn't calculated. The precursor's carbon has no sink in the model's main runs, so any that stays shuts the face, and limits the growth by assumption. A lack of deposition by the precursor alone, or a window's upper end, is therefore no sign that it's stable. In the other limit, if its carbon can also become graphite with no barrier, which may be too easy, the precursor alone still stops up to 650 °C in rev-vdW-DF2. Other residues, or fragments that don't reach bare C, can still shut the face, so that is no sign of stability either. In rev-vdW-DF2 the equations couldn't be integrated at some temperatures up to 400 °C, which count as giving no growth. That rate is an upper bound, and the pressure can be several powers of ten off, so any etching, onset or end of growth there is unsure. Near or below the simulated amounts of C*, DFT's layers rebuild the face or react, so their saturation is unsure, and a real face may go on reacting."}, {"member": "chd", "note": "None up to 923 K in rev-vdW-DF2, optB88-vdW and RPBE. The precursor's carbon has no sink in the model's main runs, so any that stays shuts the face, and limits the growth by assumption. A lack of deposition by the precursor alone, or a window's upper end, is therefore no sign that it's stable. In the other limit, if its carbon can also become graphite with no barrier, which may be too easy, the precursor alone still stops up to 650 °C in rev-vdW-DF2. Other residues, or fragments that don't reach bare C, can still shut the face, so that is no sign of stability either. Near or below the simulated amounts of C*, DFT's layers rebuild the face or react, so their saturation is unsure, and a real face may go on reacting."}]}, {"quantity": "the width of the film's window of self-limited growth up to 400 °C, in K (25 for each temperature in it)", "methods_and_checks": ["Our own mean-field simulations of thermal ALD on one face of the film, every 25 °C from 50 to 650 °C, with rate constants from plane-wave DFT: rev-vdW-DF2's structures and vibrations, and each functional's single points. The model has only the film's own surface and buries free carbon only where a quantity says so, so it can miss the decomposition that ends a real window. It assumes that by-products never return, so that an uphill cycle can run, that a dose of Si or B limits itself, and that just one layer of a compound film can react in a cycle, and mixes freely. It also assumes that H and a co-reactant's own species don't crowd the precursor's, though in DFT's layers they do. Many windows rest on that, so a note gives rev-vdW-DF2's value with shared crowding where it differs. Each cycle has its own list of steps, whose choice can change a carbon-bearing precursor's growth hundreds of times, and decide whether there is any. A full layer can jam, since a step's products need their whole size in it, which can give a false lack of growth. Growth counts as the film's where it's near its composition, the precursor doesn't go on depositing with its residues, and no one foreign solid stays favoured, with over one atom a nm² of its foreign elements on the face, through all the doses (in unlimited growth, the precursor's) of the last cycle, or of most of the last ones where they swing. One usually is after some dose, so a real film may be impure. Growth doesn't count as self-limited where a longer dose of the precursor, or of a co-reactant with Al or Zn, was found to raise the deposit steeply, to several layers. All four functionals put every checked deposition from a halide, a carbonyl or RuO4 too far uphill, by about half of its enthalpy's mean size, so a lack of growth, or etching, may be false even where they agree. This model missed our pass mark against published processes (70% of each outcome right, and temperatures within 50 K, better than guessing their median and 75% in order). So did an earlier version, whose cases guided its changes. It ran at its own doses, on flat faces, and is fitted to no case, but wasn't built blind to any. Growth counted, self-limited or not, at any temperature that the paper tried, unless one foreign solid stayed favoured. The figures are rev-vdW-DF2's. Its new cases are too few for a pass. Of 6 processes that grew the metal, it grew it in 3, but all of those are just old cases with one more dose. In 6 that grew an oxide or a nitride, it grew no metal, but nothing else either. For 7 precursors, its temperatures of decomposition were a mean 219 K from the published ones (42% of the absolute temperature; +162 K with its sign), or 120 K (23%; +40 K) if their carbon can become graphite, against 85 K for guessing their median. Many of the published ones are only upper bounds, and one is disputed. On the old cases, which are no test of the changes, it grew the metal in 19 of the 24 that did (RPBE in 4, and rev-vdW-DF2 in 2 if every adsorbate crowds every other), and wrongly in 3 of the 11 that didn't. It was off by 78 K (16%; +58 K) in 18 lowest reported temperatures of growth, against 47 K for guessing, and by 267 K (50%; +255 K) in 8 of decomposition, or 126 K (24%; +37 K) with graphite, against 86 K. Temperatures outside 50 to 650 °C count as those ends, and without graphite 9 of the 15 precursors didn't decompose below 650 °C. Most of the processes that grew the metal burn the ligands of Ru, Rh or Ir, and none confirms the model's growth from a chloride, or of a silicide or an aluminide. The model also missed our pass mark on published processes for Co, Cu, Ni, Pt, W and four nitrides, with no silicide or aluminide among them. They were listed beforehand, but the model was then changed after runs on closely related cycles, and a few weren't calculated. In rev-vdW-DF2 it grew the metal in 13 of 15 that did (7 if every adsorbate crowds every other, and 4 in RPBE), though two of those were only a Cu precursor's own decomposition. The count stayed at 13 until more of nitrogen's steps were added, which made it 14, but that came after these results had been seen, so the gain is no test. It grew the metal in just 2 of 12 more that had been set aside as poorer tests. It grew a conducting nitride in 2 of 10 that did, and only from 450 °C. Of 28 that gave an oxide, another nitride or nothing, it wrongly grew the conductor in 11 (4 with that crowding), and nothing in 14. With O₂ or O₃ as the only co-reactant, all 12 processes of Co, Cu, Ni and W really gave oxides, but it gave the metal in 7. It was off by a mean 122 K (23% of the absolute temperature; +89 K with its sign) in 11 lowest reported temperatures of growth, most of all on the nitrides, against 79 K for guessing their median. In 11 temperatures of decomposition, many only bounds and none on Cu or Ni, it was off by 264 K (51%; +264 K), or 135 K (26%; +84 K) with graphite, against 66 K. Those figures count as 650 °C the 2 that didn't grow below that, and the 7 that didn't decompose (1 with graphite)."], "members": [{"member": "(CH3)2NNH2", "note": "The precursor's carbon has no sink in the model's main runs, so any that stays shuts the face, and limits the growth by assumption. A lack of deposition by the precursor alone, or a window's upper end, is therefore no sign that it's stable. In the other limit, if its carbon can also become graphite with no barrier, which may be too easy, the precursor alone still stops up to 650 °C in rev-vdW-DF2. Other residues, or fragments that don't reach bare C, can still shut the face, so that is no sign of stability either. Near or below the simulated amounts of C*, DFT's layers rebuild the face or react, so their saturation is unsure, and a real face may go on reacting.", "r²SCAN+rVV10": 0.0, "optB88-vdW": 0.0, "RPBE": 0.0}, {"member": "(CH3)3CNH2", "note": "The precursor's carbon has no sink in the model's main runs, so any that stays shuts the face, and limits the growth by assumption. A lack of deposition by the precursor alone, or a window's upper end, is therefore no sign that it's stable. In the other limit, if its carbon can also become graphite with no barrier, which may be too easy, the precursor alone still stops up to 650 °C in rev-vdW-DF2. Other residues, or fragments that don't reach bare C, can still shut the face, so that is no sign of stability either. Near or below the simulated amounts of C*, DFT's layers rebuild the face or react, so their saturation is unsure, and a real face may go on reacting.", "r²SCAN+rVV10": 0.0, "optB88-vdW": 0.0, "RPBE": 0.0}, {"member": "Al(CH3)3", "note": "The precursor's carbon has no sink in the model's main runs, so any that stays shuts the face, and limits the growth by assumption. A lack of deposition by the precursor alone, or a window's upper end, is therefore no sign that it's stable. In the other limit, if its carbon can also become graphite with no barrier, which may be too easy, the precursor alone still stops up to 650 °C in rev-vdW-DF2. Other residues, or fragments that don't reach bare C, can still shut the face, so that is no sign of stability either. Near or below the simulated amounts of C*, DFT's layers rebuild the face or react, so their saturation is unsure, and a real face may go on reacting.", "r²SCAN+rVV10": 0.0, "optB88-vdW": 0.0, "RPBE": 0.0}, {"member": "AlH3(N(CH3)3)", "note": "The precursor's carbon has no sink in the model's main runs, so any that stays shuts the face, and limits the growth by assumption. A lack of deposition by the precursor alone, or a window's upper end, is therefore no sign that it's stable. In the other limit, if its carbon can also become graphite with no barrier, which may be too easy, the precursor alone still stops up to 650 °C in rev-vdW-DF2. Other residues, or fragments that don't reach bare C, can still shut the face, so that is no sign of stability either. No calculated solid limits how fast AlHCl2 can leave, so that volatility is assumed. That rate is an upper bound, and the pressure can be several powers of ten off, so any etching, onset or end of growth there is unsure. Near or below the simulated amounts of C*, DFT's layers rebuild the face or react, so their saturation is unsure, and a real face may go on reacting.", "r²SCAN+rVV10": 0.0, "optB88-vdW": 0.0, "RPBE": 0.0}, {"member": "B2H6", "note": "The precursor's carbon has no sink in the model's main runs, so any that stays shuts the face, and limits the growth by assumption. A lack of deposition by the precursor alone, or a window's upper end, is therefore no sign that it's stable. In the other limit, if its carbon can also become graphite with no barrier, which may be too easy, the precursor alone still stops up to 650 °C in rev-vdW-DF2. Other residues, or fragments that don't reach bare C, can still shut the face, so that is no sign of stability either. Near or below the simulated amounts of B* and C*, DFT's layers rebuild the face or react, so their saturation is unsure, and a real face may go on reacting.", "r²SCAN+rVV10": 0.0, "optB88-vdW": 0.0, "RPBE": 0.0}, {"member": "CH3CH(CH3)OH", "note": "With no Hubbard U, rev-vdW-DF2 forms CoO from its elements with a static energy of -1.58 eV, 32% less in size than r²SCAN+rVV10's -2.33, so it may miss an oxide. The precursor's carbon has no sink in the model's main runs, so any that stays shuts the face, and limits the growth by assumption. A lack of deposition by the precursor alone, or a window's upper end, is therefore no sign that it's stable. In the other limit, if its carbon can also become graphite with no barrier, which may be too easy, the precursor alone still stops up to 650 °C in rev-vdW-DF2. Other residues, or fragments that don't reach bare C, can still shut the face, so that is no sign of stability either.", "r²SCAN+rVV10": 0.0, "optB88-vdW": 0.0, "RPBE": 0.0}, {"member": "CH3CH2I and then H2", "note": "With shared crowding, 25 K. At 375 °C rev-vdW-DF2 favours solid C after CH3CH2I, by 0.77 eV an atom. The model keeps such atoms on top, for another dose to remove, so a real film may be less pure, or that solid. The precursor's carbon has no sink in the model's main runs, so any that stays shuts the face, and limits the growth by assumption. A lack of deposition by the precursor alone, or a window's upper end, is therefore no sign that it's stable. In the other limit, if its carbon can also become graphite with no barrier, which may be too easy, the precursor alone still stops up to 650 °C in rev-vdW-DF2. Other residues, or fragments that don't reach bare C, can still shut the face, so that is no sign of stability either. Up to 400 °C the film is etched as CoI2 in only some functionals (375 to 400 °C in r²SCAN+rVV10; 375 to 400 °C in RPBE), so that may be their error.", "r²SCAN+rVV10": 0.0, "optB88-vdW": 100.0, "RPBE": 0.0}, {"member": "CH3CH2OH", "note": "With no Hubbard U, rev-vdW-DF2 forms CoO from its elements with a static energy of -1.58 eV, 32% less in size than r²SCAN+rVV10's -2.33, so it may miss an oxide. The precursor's carbon has no sink in the model's main runs, so any that stays shuts the face, and limits the growth by assumption. A lack of deposition by the precursor alone, or a window's upper end, is therefore no sign that it's stable. In the other limit, if its carbon can also become graphite with no barrier, which may be too easy, the precursor alone still stops up to 650 °C in rev-vdW-DF2. Other residues, or fragments that don't reach bare C, can still shut the face, so that is no sign of stability either.", "r²SCAN+rVV10": 0.0, "optB88-vdW": 0.0, "RPBE": 0.0}, {"member": "CH3OH", "note": "With no Hubbard U, rev-vdW-DF2 forms CoO from its elements with a static energy of -1.58 eV, 32% less in size than r²SCAN+rVV10's -2.33, so it may miss an oxide. The precursor's carbon has no sink in the model's main runs, so any that stays shuts the face, and limits the growth by assumption. A lack of deposition by the precursor alone, or a window's upper end, is therefore no sign that it's stable. In the other limit, if its carbon can also become graphite with no barrier, which may be too easy, the precursor alone still stops up to 650 °C in rev-vdW-DF2. Other residues, or fragments that don't reach bare C, can still shut the face, so that is no sign of stability either.", "r²SCAN+rVV10": 0.0, "optB88-vdW": 0.0, "RPBE": 0.0}, {"member": "H2", "note": "With shared crowding, 50 K. The precursor's carbon has no sink in the model's main runs, so any that stays shuts the face, and limits the growth by assumption. A lack of deposition by the precursor alone, or a window's upper end, is therefore no sign that it's stable. In the other limit, if its carbon can also become graphite with no barrier, which may be too easy, the precursor alone still stops up to 650 °C in rev-vdW-DF2. Other residues, or fragments that don't reach bare C, can still shut the face, so that is no sign of stability either.", "r²SCAN+rVV10": 25.0, "optB88-vdW": 100.0, "RPBE": 25.0}, {"member": "H2O", "note": "With no Hubbard U, rev-vdW-DF2 forms CoO from its elements with a static energy of -1.58 eV, 32% less in size than r²SCAN+rVV10's -2.33, so it may miss an oxide. The precursor's carbon has no sink in the model's main runs, so any that stays shuts the face, and limits the growth by assumption. A lack of deposition by the precursor alone, or a window's upper end, is therefore no sign that it's stable. In the other limit, if its carbon can also become graphite with no barrier, which may be too easy, the precursor alone still stops up to 650 °C in rev-vdW-DF2. Other residues, or fragments that don't reach bare C, can still shut the face, so that is no sign of stability either.", "r²SCAN+rVV10": 0.0, "optB88-vdW": 0.0, "RPBE": 0.0}, {"member": "H2O2", "note": "With no Hubbard U, rev-vdW-DF2 forms CoO from its elements with a static energy of -1.58 eV, 32% less in size than r²SCAN+rVV10's -2.33, so it may miss an oxide. The precursor's carbon has no sink in the model's main runs, so any that stays shuts the face, and limits the growth by assumption. A lack of deposition by the precursor alone, or a window's upper end, is therefore no sign that it's stable. In the other limit, if its carbon can also become graphite with no barrier, which may be too easy, the precursor alone still stops up to 650 °C in rev-vdW-DF2. Other residues, or fragments that don't reach bare C, can still shut the face, so that is no sign of stability either.", "r²SCAN+rVV10": 0.0, "optB88-vdW": 0.0, "RPBE": 0.0}, {"member": "HCHO", "note": "With no Hubbard U, rev-vdW-DF2 forms CoO from its elements with a static energy of -1.58 eV, 32% less in size than r²SCAN+rVV10's -2.33, so it may miss an oxide. The precursor's carbon has no sink in the model's main runs, so any that stays shuts the face, and limits the growth by assumption. A lack of deposition by the precursor alone, or a window's upper end, is therefore no sign that it's stable. In the other limit, if its carbon can also become graphite with no barrier, which may be too easy, the precursor alone still stops up to 650 °C in rev-vdW-DF2. Other residues, or fragments that don't reach bare C, can still shut the face, so that is no sign of stability either. Near or below the simulated amounts of C*, DFT's layers rebuild the face or react, so their saturation is unsure, and a real face may go on reacting.", "r²SCAN+rVV10": 0.0, "optB88-vdW": 0.0, "RPBE": 0.0}, {"member": "HCOOH", "note": "With shared crowding, 75 K. With no Hubbard U, rev-vdW-DF2 forms CoO from its elements with a static energy of -1.58 eV, 32% less in size than r²SCAN+rVV10's -2.33, so it may miss an oxide. The precursor's carbon has no sink in the model's main runs, so any that stays shuts the face, and limits the growth by assumption. A lack of deposition by the precursor alone, or a window's upper end, is therefore no sign that it's stable. In the other limit, if its carbon can also become graphite with no barrier, which may be too easy, the precursor alone still stops up to 650 °C in rev-vdW-DF2. Other residues, or fragments that don't reach bare C, can still shut the face, so that is no sign of stability either.", "r²SCAN+rVV10": 0.0, "RPBE": 0.0}, {"member": "HI and then H2", "note": "With shared crowding, 0 K. The precursor's carbon has no sink in the model's main runs, so any that stays shuts the face, and limits the growth by assumption. A lack of deposition by the precursor alone, or a window's upper end, is therefore no sign that it's stable. In the other limit, if its carbon can also become graphite with no barrier, which may be too easy, the precursor alone still stops up to 650 °C in rev-vdW-DF2. Other residues, or fragments that don't reach bare C, can still shut the face, so that is no sign of stability either.", "r²SCAN+rVV10": 125.0, "RPBE": 0.0}, {"member": "N2O", "note": "With no Hubbard U, rev-vdW-DF2 forms CoO from its elements with a static energy of -1.58 eV, 32% less in size than r²SCAN+rVV10's -2.33, so it may miss an oxide. The precursor's carbon has no sink in the model's main runs, so any that stays shuts the face, and limits the growth by assumption. A lack of deposition by the precursor alone, or a window's upper end, is therefore no sign that it's stable. In the other limit, if its carbon can also become graphite with no barrier, which may be too easy, the precursor alone still stops up to 650 °C in rev-vdW-DF2. Other residues, or fragments that don't reach bare C, can still shut the face, so that is no sign of stability either.", "r²SCAN+rVV10": 0.0, "optB88-vdW": 0.0, "RPBE": 0.0}, {"member": "NH3", "note": "The precursor's carbon has no sink in the model's main runs, so any that stays shuts the face, and limits the growth by assumption. A lack of deposition by the precursor alone, or a window's upper end, is therefore no sign that it's stable. In the other limit, if its carbon can also become graphite with no barrier, which may be too easy, the precursor alone still stops up to 650 °C in rev-vdW-DF2. Other residues, or fragments that don't reach bare C, can still shut the face, so that is no sign of stability either.", "r²SCAN+rVV10": 0.0, "optB88-vdW": 0.0, "RPBE": 0.0}, {"member": "NH3 and then H2", "note": "With shared crowding, 50 K. The precursor's carbon has no sink in the model's main runs, so any that stays shuts the face, and limits the growth by assumption. A lack of deposition by the precursor alone, or a window's upper end, is therefore no sign that it's stable. In the other limit, if its carbon can also become graphite with no barrier, which may be too easy, the precursor alone still stops up to 650 °C in rev-vdW-DF2. Other residues, or fragments that don't reach bare C, can still shut the face, so that is no sign of stability either.", "r²SCAN+rVV10": 25.0, "optB88-vdW": 100.0, "RPBE": 25.0}, {"member": "O2", "note": "With no Hubbard U, rev-vdW-DF2 forms CoO from its elements with a static energy of -1.58 eV, 32% less in size than r²SCAN+rVV10's -2.33, so it may miss an oxide. The precursor's carbon has no sink in the model's main runs, so any that stays shuts the face, and limits the growth by assumption. A lack of deposition by the precursor alone, or a window's upper end, is therefore no sign that it's stable. In the other limit, if its carbon can also become graphite with no barrier, which may be too easy, the precursor alone still stops up to 650 °C in rev-vdW-DF2. Other residues, or fragments that don't reach bare C, can still shut the face, so that is no sign of stability either. CoO leaves as fast as its vapour pressure in the model allows at 650 °C in RPBE. That rate is an upper bound, and the pressure can be several powers of ten off, so any etching, onset or end of growth there is unsure.", "r²SCAN+rVV10": 0.0, "optB88-vdW": 0.0, "RPBE": 0.0}, {"member": "O2 and then CH3OH", "note": "With no Hubbard U, rev-vdW-DF2 forms CoO from its elements with a static energy of -1.58 eV, 32% less in size than r²SCAN+rVV10's -2.33, so it may miss an oxide. The precursor's carbon has no sink in the model's main runs, so any that stays shuts the face, and limits the growth by assumption. A lack of deposition by the precursor alone, or a window's upper end, is therefore no sign that it's stable. In the other limit, if its carbon can also become graphite with no barrier, which may be too easy, the precursor alone still stops up to 650 °C in rev-vdW-DF2. Other residues, or fragments that don't reach bare C, can still shut the face, so that is no sign of stability either. CoO leaves as fast as its vapour pressure in the model allows at 650 °C in RPBE. That rate is an upper bound, and the pressure can be several powers of ten off, so any etching, onset or end of growth there is unsure.", "r²SCAN+rVV10": 0.0, "optB88-vdW": 0.0, "RPBE": 0.0}, {"member": "O2 and then H2", "note": "With shared crowding, 150 K. At 325 °C rev-vdW-DF2 favours solid Co3O4 after O2, by 0.71 eV an atom. The model keeps such atoms on top, for another dose to remove, so a real film may be less pure, or that solid. With no Hubbard U, rev-vdW-DF2 forms CoO from its elements with a static energy of -1.58 eV, 32% less in size than r²SCAN+rVV10's -2.33, so it may miss an oxide. The precursor's carbon has no sink in the model's main runs, so any that stays shuts the face, and limits the growth by assumption. A lack of deposition by the precursor alone, or a window's upper end, is therefore no sign that it's stable. In the other limit, if its carbon can also become graphite with no barrier, which may be too easy, the precursor alone still stops up to 650 °C in rev-vdW-DF2. Other residues, or fragments that don't reach bare C, can still shut the face, so that is no sign of stability either. CoO leaves as fast as its vapour pressure in the model allows at 650 °C in RPBE. That rate is an upper bound, and the pressure can be several powers of ten off, so any etching, onset or end of growth there is unsure.", "r²SCAN+rVV10": 175.0, "optB88-vdW": 200.0}, {"member": "O2 and then NH3", "note": "With shared crowding, 0 K. At 400 °C rev-vdW-DF2 favours solid Co3O4 after O2, by 0.66 eV an atom. The model keeps such atoms on top, for another dose to remove, so a real film may be less pure, or that solid. With no Hubbard U, rev-vdW-DF2 forms CoO from its elements with a static energy of -1.58 eV, 32% less in size than r²SCAN+rVV10's -2.33, so it may miss an oxide. The precursor's carbon has no sink in the model's main runs, so any that stays shuts the face, and limits the growth by assumption. A lack of deposition by the precursor alone, or a window's upper end, is therefore no sign that it's stable. In the other limit, if its carbon can also become graphite with no barrier, which may be too easy, the precursor alone still stops up to 650 °C in rev-vdW-DF2. Other residues, or fragments that don't reach bare C, can still shut the face, so that is no sign of stability either. CoO leaves as fast as its vapour pressure in the model allows at 650 °C in RPBE. That rate is an upper bound, and the pressure can be several powers of ten off, so any etching, onset or end of growth there is unsure.", "optB88-vdW": 0.0, "RPBE": 0.0}, {"member": "O3", "note": "With no Hubbard U, rev-vdW-DF2 forms CoO from its elements with a static energy of -1.58 eV, 32% less in size than r²SCAN+rVV10's -2.33, so it may miss an oxide. The precursor's carbon has no sink in the model's main runs, so any that stays shuts the face, and limits the growth by assumption. A lack of deposition by the precursor alone, or a window's upper end, is therefore no sign that it's stable. In the other limit, if its carbon can also become graphite with no barrier, which may be too easy, the precursor alone still stops up to 650 °C in rev-vdW-DF2. Other residues, or fragments that don't reach bare C, can still shut the face, so that is no sign of stability either. CoO leaves as fast as its vapour pressure in the model allows at 650 °C in RPBE. That rate is an upper bound, and the pressure can be several powers of ten off, so any etching, onset or end of growth there is unsure.", "r²SCAN+rVV10": 0.0, "optB88-vdW": 0.0, "RPBE": 0.0}, {"member": "O3 and then H2", "note": "With shared crowding, 150 K. At 325 °C rev-vdW-DF2 favours solid Co3O4 after O3, by 0.82 eV an atom. The model keeps such atoms on top, for another dose to remove, so a real film may be less pure, or that solid. With no Hubbard U, rev-vdW-DF2 forms CoO from its elements with a static energy of -1.58 eV, 32% less in size than r²SCAN+rVV10's -2.33, so it may miss an oxide. The precursor's carbon has no sink in the model's main runs, so any that stays shuts the face, and limits the growth by assumption. A lack of deposition by the precursor alone, or a window's upper end, is therefore no sign that it's stable. In the other limit, if its carbon can also become graphite with no barrier, which may be too easy, the precursor alone still stops up to 650 °C in rev-vdW-DF2. Other residues, or fragments that don't reach bare C, can still shut the face, so that is no sign of stability either. CoO leaves as fast as its vapour pressure in the model allows at 650 °C in RPBE. That rate is an upper bound, and the pressure can be several powers of ten off, so any etching, onset or end of growth there is unsure.", "r²SCAN+rVV10": 175.0, "optB88-vdW": 200.0, "RPBE": 150.0}, {"member": "Si2H6", "note": "The precursor's carbon has no sink in the model's main runs, so any that stays shuts the face, and limits the growth by assumption. A lack of deposition by the precursor alone, or a window's upper end, is therefore no sign that it's stable. In the other limit, if its carbon can also become graphite with no barrier, which may be too easy, the precursor alone still stops up to 650 °C in rev-vdW-DF2. Other residues, or fragments that don't reach bare C, can still shut the face, so that is no sign of stability either. Near or below the simulated amounts of C*, DFT's layers rebuild the face or react, so their saturation is unsure, and a real face may go on reacting.", "r²SCAN+rVV10": 0.0, "optB88-vdW": 0.0, "RPBE": 0.0}, {"member": "SiH(CH3)3", "note": "The precursor's carbon has no sink in the model's main runs, so any that stays shuts the face, and limits the growth by assumption. A lack of deposition by the precursor alone, or a window's upper end, is therefore no sign that it's stable. In the other limit, if its carbon can also become graphite with no barrier, which may be too easy, the precursor alone still stops up to 650 °C in rev-vdW-DF2. Other residues, or fragments that don't reach bare C, can still shut the face, so that is no sign of stability either. Near or below the simulated amounts of C*, DFT's layers rebuild the face or react, so their saturation is unsure, and a real face may go on reacting.", "r²SCAN+rVV10": 0.0, "optB88-vdW": 0.0, "RPBE": 0.0}, {"member": "SiH4", "note": "The precursor's carbon has no sink in the model's main runs, so any that stays shuts the face, and limits the growth by assumption. A lack of deposition by the precursor alone, or a window's upper end, is therefore no sign that it's stable. In the other limit, if its carbon can also become graphite with no barrier, which may be too easy, the precursor alone still stops up to 650 °C in rev-vdW-DF2. Other residues, or fragments that don't reach bare C, can still shut the face, so that is no sign of stability either. Such swings need the model's uniform layer, and may not be real. Near or below the simulated amounts of C*, DFT's layers rebuild the face or react, so their saturation is unsure, and a real face may go on reacting.", "r²SCAN+rVV10": 0.0, "optB88-vdW": 0.0, "RPBE": 0.0}, {"member": "Zn(C2H5)2", "note": "The precursor's carbon has no sink in the model's main runs, so any that stays shuts the face, and limits the growth by assumption. A lack of deposition by the precursor alone, or a window's upper end, is therefore no sign that it's stable. In the other limit, if its carbon can also become graphite with no barrier, which may be too easy, the precursor alone still stops up to 650 °C in rev-vdW-DF2. Other residues, or fragments that don't reach bare C, can still shut the face, so that is no sign of stability either. In rev-vdW-DF2 the equations couldn't be integrated at some temperatures up to 400 °C, which count as giving no growth. That rate is an upper bound, and the pressure can be several powers of ten off, so any etching, onset or end of growth there is unsure. Near or below the simulated amounts of C*, DFT's layers rebuild the face or react, so their saturation is unsure, and a real face may go on reacting.", "r²SCAN+rVV10": 0.0, "optB88-vdW": 0.0, "RPBE": 0.0}, {"member": "chd", "note": "The precursor's carbon has no sink in the model's main runs, so any that stays shuts the face, and limits the growth by assumption. A lack of deposition by the precursor alone, or a window's upper end, is therefore no sign that it's stable. In the other limit, if its carbon can also become graphite with no barrier, which may be too easy, the precursor alone still stops up to 650 °C in rev-vdW-DF2. Other residues, or fragments that don't reach bare C, can still shut the face, so that is no sign of stability either. Near or below the simulated amounts of C*, DFT's layers rebuild the face or react, so their saturation is unsure, and a real face may go on reacting.", "r²SCAN+rVV10": 0.0, "optB88-vdW": 0.0, "RPBE": 0.0}]}]}